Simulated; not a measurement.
{"film": "amorphous In–Ga–Zn oxide (In:Ga:Zn = 4:2:3)", "defect": "an added N₂ molecule", "series": "N₂ molecules in amorphous In–Ga–Zn oxide (In:Ga:Zn = 4:2:3), from site to site", "method": "Plane-wave PAW DFT in our DFT code, at the one k-point (¼, ¼, ¼) and at the film's own fixed lattice. r²SCAN found the structures, with the middle of a smooth cutoff at 330 eV in the searches and then at 540 eV. HSE06, DD-PBE0 and HISS are single points at those structures, at 510 eV. DD-PBE0 has 1/ε∞ = 0.267 of exact exchange, by the film's calculated ε∞, and HISS is a double range-separated hybrid. An even number of electrons was relaxed without spin, and then tested for a lower magnetic state in r²SCAN, but not in the hybrids. \"HSE06, relaxed\" is no single point, but has each structure converged again in HSE06. At each charge DFT relaxed starting structures about the site. Where a first round of those gave a form of the wanted sort, with an even number of electrons, a learned potential proposed more. The lowest form of that sort was taken, which needn't be the lowest in the cell. Where hops were searched, it then settled, step by step, into any lower minimum that it reaches with its charge kept, either over less than 0.2 eV or, if that minimum is no hop away, by a way no higher than its lowest hop. The film wasn't annealed about it. Only whole, neutral N₂ was searched. The first starts lay within about 3.5 Å of the chosen O, and were followed wherever they relaxed to. No dispersion correction was added, which would lower a molecule's energy in the film. Its turning and rattling are treated as harmonic vibrations, which is crude in a wide void. A hop moves the defect by over 1.5 Å, or changes which anions are bonded to each other. It keeps its charge all the way, and in r²SCAN has a barrier back of at least 0.15 eV. Ways on which the charge leaves for a band weren't aimed at, and don't count. A hop may only cross the void that it's in, and leaving that can take several times as much, so the lowest doesn't show how mobile it is. It starts beside its cell's widest void, so the barriers to leaving that are probably higher than those between narrower places. A hop's barrier is r²SCAN's highest saddle over the start, with no zero-point energy or correction for images. Where it has several, those within 0.1 eV of that one were tested too, and some lower ones, as where its prefactor is large. Its rate adds the waiting time over any of them that lengthens the wait by a quarter or more in some method. An untested one may still be the slowest. A rate is along that one way, and counts no time in any minimum but the start. A hop's end may fall further. A single hop may be undone, so these aren't the activation energies of diffusion. Climbing-image nudged elastic bands (NEBs) ran towards the likeliest neighbouring minima. A saddle was sought at each hump, and any that converged was relaxed down both sides, until saddles, or NEBs with no hump, joined the two ends, or a few rounds had run. The lowest hops found are given, with each sort of end in turn. Rates are from harmonic transition-state theory with quantum modes and no thermal expansion, times Skodje and Truhlar's tunnelling factor for a parabolic barrier. A prefactor is one saddle's rate divided by exp(−barrier/kT), so it includes the zero-point energy, which the barrier leaves out. Every method's rate has r²SCAN's prefactor, in which any other mode within 15 cm⁻¹ of zero counts as 15. The modes are the whole cell's, at the lower cutoff. Structures and charges are r²SCAN's. A way that was still unjoined after a few rounds of NEBs was dropped, unless those put it under every joined hop, in which case more were run. In, Ga and Zn count as bonded to O, F or N within 2.65, 2.35 and 2.5 Å, and to Cl within 0.35 more. Two anions are bonded within 2.1 Å, or 2.3 with Cl. A metal's count of O leaves out an added O₂. Its bond to O is broken or made if it passes that length by 0.15 Å on both sides.", "film's_making": "The film is modelled by 6 cubic, periodic and stoichiometric cells of 168 atoms, with no surface and no hydrogen of their own. A learned potential cooled each from a melt, at 10 K/ps from 1,900 to 700 K, at no pressure. 2 more of this film's cells were dropped for beginning to crystallise. r²SCAN relaxed the cells to zero pressure, though a cube keeps a shear stress of about 1 GPa, and aged them: it put a vacancy (neutral, and +2) or a proton at each O, or a hydride beside each metal atom, relaxed, undid that and relaxed again, and kept any form that was over 0.04 eV lower with no O–O or metal–metal bond. A wider search can still find lower ones. A sputtered or ALD film isn't made so, and its structure may differ.", "known_errors": "At 14 sites of seven such defects in two compositions, r²SCAN's search was repeated with about twice the starts and paths. Two, of F and Cl in an O's place, found lower starts and hadn't ended. Of the others' 14 lowest barriers, eight stayed within 0.05 eV, and six fell, by 3 to 23%, so a lower hop is often missed. Converged again in cells four times as large, in r²SCAN at the lower cutoff, 13 barriers moved by 0.06 eV (root mean square; 4% of their mean), and one of them by about 20%. Another, which moves 26 atoms, didn't converge there. At the same structures, 94 r²SCAN barriers, none of them O₂'s, differed in VASP by 0.05 eV (root mean square; 4% of their mean), and the oxide ion's by 9%. Against the RPA at the same structures, 131 barriers of F, Cl, N₂ and the oxide ion differed by 8% in r²SCAN, 4% in HSE06, 5% in DD-PBE0 and 14% in HISS (root mean squares, over their mean of 1.3 eV). These defects' prefactors weren't tested, and nor was the harmonic approximation.", "lab_check": "We know of no measured barrier or rate that is surely this defect's, so these values are unchecked.", "cell": {"atoms": "In32 Ga16 Zn24 O96", "side_Å": 12.83, "film's_density_g/cm³": 6.04}, "site": "cell 1, site 76, an O that was chosen beside its cell's widest void", "charges": [{"charge": "0", "start": {"it_is": "an N₂ molecule", "bonds": ["N–N at 1.099 Å"], "its_anions": [{"atom": "N", "its_metals_(and_how_many_O_each_has)": "Zn at 2.36 Å (4 O)", "Bader_charge_e": -0.1}, {"atom": "N", "its_metals_(and_how_many_O_each_has)": "Zn at 2.35 Å (4 O)", "Bader_charge_e": -0.05}]}, "search": "12 relaxations at neighbouring places, 20 NEBs and 13 saddles, some of which may be the same", "hops": [{"hop": "N₂ moves to another place", "its_move_Å": 3.47, "saddles_on_the_way": 3, "film's_change": {"furthest_move": "N by 3.51 Å", "move_over_0.5_Å": "2 N, 4 O and 4 Zn", "bonds_broken": "1 In–O and 3 Zn–O", "bonds_made": "3 In–O and 4 Zn–O"}, "saddle": {"its_unstable_mode_moves_most": "N", "bonds": ["N–N at 1.098 Å"], "its_anions": [{"atom": "N", "its_metals_(and_how_many_O_each_has)": "Zn at 2.37 Å (4 O)", "Bader_charge_e": -0.05}, {"atom": "N", "its_metals_(and_how_many_O_each_has)": "none", "Bader_charge_e": -0.04}], "atoms_within_3.5_Å_of_the_moving_N_xyz": "N 0.00 0.00 0.00; N 0.46 0.84 -0.54; O 2.31 -1.23 0.10; O -0.80 -1.76 -1.88; Zn -1.86 -0.17 -1.94; O -1.56 2.04 0.85; Zn 1.22 -1.82 -1.63; Zn 0.26 2.57 1.07; Zn 1.53 -1.73 1.81; O -2.99 -0.15 -0.47; Zn 3.02 0.47 0.92; O 2.07 1.98 1.63; O 1.87 -0.20 -2.71; In -1.82 1.04 2.61; O -1.13 1.36 -2.92; O -0.12 -2.54 2.28", "imaginary_wavenumber_cm⁻¹": 44}, "end": {"it_is": "an N₂ molecule", "bonds": ["N–N at 1.097 Å"], "its_anions": [{"atom": "N", "its_metals_(and_how_many_O_each_has)": "none", "Bader_charge_e": -0.03}, {"atom": "N", "its_metals_(and_how_many_O_each_has)": "In at 2.60 Å (5 O)", "Bader_charge_e": -0.08}]}, "end_over_the_start_eV": {"r²SCAN": 0.81, "HSE06": 0.71, "DD-PBE0": 0.7, "HISS": 0.66, "HSE06, relaxed": 0.72}, "barrier_eV": {"r²SCAN": 1.01, "HSE06": 0.86, "DD-PBE0": 0.84, "HSE06, relaxed": 0.86}, "barrier's_range_across_methods": {"eV": 0.22, "percent_of_their_mean": 26}, "zero-point_change_eV": 0.02, "other_saddles_that_slow_it": [{"over_r²SCAN's_highest_eV": {"r²SCAN": -0.13, "HSE06": 0.01, "DD-PBE0": 0.02, "HISS": 0.13}, "imaginary_wavenumber_cm⁻¹": 73, "zero-point_change_eV": -0.01, "prefactor_THz": {"100 °C": 0.61, "250 °C": 0.6, "400 °C": 0.59}}], "rates": {"100 °C": {"prefactor_THz": 0.72, "log10_of_the_rate_per_second": {"r²SCAN": -1.8, "HSE06": -0.1, "DD-PBE0": -0.1, "HISS": -0.6, "HSE06, relaxed": -0.2}, "range_in_decades": 1.7}, "250 °C": {"prefactor_THz": 0.84, "log10_of_the_rate_per_second": {"r²SCAN": 2.2, "HSE06": 3.2, "DD-PBE0": 3.3, "HISS": 2.9, "HSE06, relaxed": 3.2}, "range_in_decades": 1.1}, "400 °C": {"prefactor_THz": 0.9, "log10_of_the_rate_per_second": {"r²SCAN": 4.3, "HSE06": 5.1, "DD-PBE0": 5.1, "HISS": 4.9, "HSE06, relaxed": 5.1}, "range_in_decades": 0.8}}, "notes": ["Its rates count the other saddle given too, while the barrier and the prefactor beside them are those of r²SCAN's highest alone. A height over it is from single points at both saddles, as the search left them, with spin tested only at a narrow gap. Relaxed HSE06 takes HSE06's."]}], "barriers_of_the_other_hops_that_were_found,_in_r²SCAN_at_the_lower_cutoff_eV": [3.11, 3.29]}], "note_on_the_runs": "A run of rough relaxations has up to four, with the time of all and the steps of the longest.", "run_times": ["rough r²SCAN relaxations of a search, in our DFT code, 3 runs (170 atoms): 694 to 1,314 s each on 4 vCPUs (AMD EPYC, Intel Xeon).", "rough r²SCAN bands, with their saddles and descents, in our DFT code, 20 runs (170 atoms): 185 to 4,218 s each on 4 vCPUs (AMD EPYC, AMD EPYC 9755, Intel Xeon).", "r²SCAN saddle search and single point, in our DFT code (170 atoms): 279 s on 8 vCPUs (AMD EPYC).", "single points in HSE06, DD-PBE0, HISS, with the search for lower states, in our DFT code, 2 runs (170 atoms): 42 to 54 s each on one H100.", "HSE06 saddle search and single point, in our DFT code (170 atoms): 54 s on one H100.", "r²SCAN relaxation and single point, in our DFT code (170 atoms): 277 s on 8 vCPUs (AMD EPYC 9755).", "HSE06 relaxation and single point, in our DFT code (170 atoms): 23 s on one H100.", "the whole cell's rough r²SCAN force constants, by finite differences, in our DFT code, 3 runs (170 atoms): 213 to 237 s each on one H100.", "single points in r²SCAN, HSE06, DD-PBE0, HISS, with the search for lower states, in our DFT code, 2 runs (170 atoms): 41 to 60 s each on one H100."]}